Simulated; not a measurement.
{"material": "P-3m1 MgAl₂C₂(0001) on I4/mmm RbAgO(100)", "family": "junctions of semiconductors and insulators", "design": {"substrate": "RbAgO", "film": "MgAl2C2", "fit": 1}, "method": "One abrupt interface between two stoichiometric slabs in vacuum, at 0 K, with the film strained to the substrate. Indices are on the axes of each space group's standard setting. Each crystal was relaxed beforehand in r²SCAN+rVV10 in VASP. The learned potential PET-MAD ranked its faces and endings, and with D3 chose the arrangement, and but for magnetic metals and some other magnets set the film's thinning and inner displacements and each slab's far face, which DFT holds as they are. r²SCAN+rVV10 in our DFT code (PAW, 480 eV, dipole correction) relaxed up to 6 Å on each side of the interface, and the same atoms of each slab alone, for up to three pairs of endings. The values are those of the pair with the highest work of separation less the cost of its two cuts, which is the potential's less what the bare slabs gain in DFT. Band edges are those of the unstrained bulk crystals in HSE06, plus any spin–orbit shift from r²SCAN in VASP, lined up by the atoms' potentials in each slab's middle, and followed to the interface along any field there.", "check_against_measurements": {"summary": "The valence offsets were compared with published measurements on 103 pairs, whatever face was measured, and the conduction offsets on 40, many of them derived from measured gaps. They were 0.91 and 0.93 eV off (root mean square). Half of the valence offsets were within 0.38 eV, but 19 missed by over 1 eV, and the worst by 3.9 eV. Sorted afterwards, those with a face that is said to be made neutral by a partly filled plane, or with a warning of a field, did no better than predicting no change, and those with a gap of over 6 eV were about 1.2 eV off. The work and the dipole are unchecked. About a fifth of the library was added after this comparison: most of its magnets, ordered alloys and semimetals, every crystal of over 24 atoms, and those with Pr, Nd or a noble gas.", "properties": {"valence offset": {"bar": "missed, with a mean error in a change of 0.92 eV, against a bar of 0.35 and 1.76 for predicting no change", "least_change_taken_as_resolved": "0.95 eV"}, "conduction offset": {"bar": "missed, with a mean error in a change of 0.70 eV, against a bar of 0.35 and 1.42 for predicting no change", "least_change_taken_as_resolved": "0.95 eV"}}}, "known_limit": "Our DFT code often warns that a k-mesh, which is shifted off Γ, lacks the crystal's symmetry. For 107 bulk crystals with that warning, the HSE06 gaps were within 0.1 eV of VASP's. Its effect on the slabs is untested.", "warnings": ["Nothing tests how far the two crystals would react in time, or whether this interface could be grown. Other faces, endings or oxygen contents can give very different values."], "caution": "Some of these results are doubtful; see the notes after them.", "substrate": {"formula": "RbAgO", "space_group": "I4/mmm", "lattice_lengths_A": [9.968, 9.968, 5.746], "face": "(100)", "cells_in_the_ending": 1, "outer_planes_before_relaxing": "RbO, Ag₂ at 1.7 Å", "on_the_relaxed_bare_face": "each element's outermost atom lies at a depth of 0.0 Å for Rb, 0.4 Å for O and 1.8 Å for Ag", "hse06_gap_eV": 2.88, "r2scan_rvv10_gap_without_spin_orbit_coupling_eV": 1.83, "spin_orbit_coupling_included": true, "bare_ionisation_energy_eV": 3.98, "bare_electron_affinity_eV": 1.1}, "film": {"formula": "MgAl2C2", "space_group": "P-3m1", "lattice_lengths_A": [3.366, 3.366, 5.76], "face": "(0001)", "cells_in_the_ending": 1, "outer_planes_before_relaxing": "Al, C at 0.5 Å, Mg at 2.0 Å", "on_the_relaxed_bare_face": "each element's outermost atom lies at a depth of 0.0 Å for Al, 0.4 Å for C and 2.0 Å for Mg", "note": "The lattice lengths are the unstrained crystal's, and the bare levels the strained film's.", "hse06_gap_eV": 2.53, "r2scan_rvv10_gap_without_spin_orbit_coupling_eV": 2.13, "spin_orbit_coupling_included": false, "bare_ionisation_energy_eV": 4.05, "bare_electron_affinity_eV": 1.53}, "fit": "6 cells of MgAl₂C₂(0001) on 1 of RbAgO(100), with [1-100] along [001], in 57.3 Å² and 168 atoms; the film is strained by −1.3% and −1.5% in the plane and +0.7% along its normal", "values": {"valence_offset_eV": 2.1, "conduction_offset_eV": 1.74, "work_of_separation_J_per_m2": 0.63, "shortest_distance_across_A": 1.8, "interface_dipole_eV": 2.17, "alignment": "staggered (type II), with the lower conduction edge in RbAgO and the higher valence edge in MgAl₂C₂"}, "standard_errors": {}, "definitions": {"valence_offset_eV": "The film's valence edge less the substrate's.", "conduction_offset_eV": "The film's conduction edge less the substrate's.", "work_of_separation_J_per_m2": "The energy to part the interface into two relaxed slabs, with the film still strained.", "shortest_distance_across_A": "The shortest distance between an atom of the substrate and one of the film.", "interface_dipole_eV": "How far joining raises the film's levels against the substrate's, from where a common vacuum level puts them."}, "search": ["the learned potential PET-MAD, with D3's dispersion, relaxed 32 placings, and has a work of separation of 0.70 J/m² for this one", "RbAgO ends, before relaxing and in one cell of its face, in RbO, Ag₂ at 1.7 Å", "MgAl₂C₂ ends, before relaxing and in one cell of its face, in Al, C at 0.5 Å, Mg at 2.0 Å"], "other_endings": [], "bonding": "shortest distance across 1.80 Å (Al–O, the film's atom first); contacts within 1.17 times their covalent radii and 0.7 Å of both atoms' shortest: Al–O 1.7 per nm² at 1.80 Å, Al–Rb 3.5 per nm² at 3.35–3.36 Å", "structure": {"cell_A": [[5.746, 0.0, 0.0], [0.0, 9.968, 0.0], [0.0, 0.0, 57.6]], "symbols": "Rb O Ag Ag Rb Rb O O Ag Ag Rb O O Rb Ag Ag Rb Rb O O Ag Ag Rb O O Rb Ag Ag Rb Rb O O Ag Ag Rb O O Rb Ag Ag Rb Rb O O Ag Ag O Rb Al C Mg C Al Al C Mg C Al Al C Mg C Al Al C Mg C Al Al C Mg C Al Al C Mg C Al Al C Mg C Al Al C Mg C Al Al C Mg C Al Al C Mg C Al Al C Mg C Al Al C Mg C Al Al C Mg C Al Al C Mg C Al Al C Mg C Al Al C Mg C Al Al C Mg C Al Al C Mg C Al Al C Mg C Al Al C Mg C Al Al C Mg C Al Al C Mg C Al Al C Mg C Al Al C Mg C Al", "substrate_atoms": 48, "positions_from_the_learned_potential_A": [[2.87, 4.98, 6.72], [0.0, 4.99, 7.07], [0.0, 3.52, 8.49], [5.74, 6.45, 8.48], [2.87, 8.11, 9.93], [2.87, 1.86, 9.92], [0.0, 2.11, 9.95], [5.74, 7.86, 9.96], [5.74, 6.44, 11.41], [5.75, 3.53, 11.41], [5.74, 9.97, 11.68], [2.87, 0.0, 11.97], [5.74, 4.98, 12.85], [2.87, 4.98, 13.02], [2.87, 8.51, 13.42], [2.87, 1.45, 13.42], [0.0, 3.12, 14.88], [0.0, 6.84, 14.88], [2.87, 7.07, 14.88], [2.87, 2.89, 14.88], [2.87, 1.45, 16.33], [2.87, 8.51, 16.33], [2.87, 4.98, 16.74], [0.0, 4.98, 16.97], [2.87, 0.0, 17.77], [0.0, 0.0, 18.0], [0.0, 3.53, 18.41], [0.0, 6.44, 18.41], [2.87, 8.11, 19.86], [2.87, 1.86, 19.86], [0.0, 2.09, 19.86], [0.0, 7.88, 19.86], [0.0, 6.44, 21.32], [0.0, 3.53, 21.32], [0.0, 9.97, 21.67], [2.87, 9.96, 22.03], [5.74, 4.98, 22.77], [2.86, 4.98, 22.96], [2.89, 8.49, 23.45], [2.88, 1.47, 23.45], [5.7, 3.28, 24.81], [5.72, 6.68, 24.82], [2.91, 6.97, 24.84], [2.89, 2.99, 24.83], [2.57, 1.69, 26.34], [2.58, 8.27, 26.34], [2.14, 9.96, 27.45], [5.37, 9.96, 26.46], [4.17, 9.96, 50.88], [5.13, 8.29, 50.43], [3.22, 8.3, 48.85], [4.18, 9.96, 47.29], [5.13, 8.3, 46.83], [4.18, 9.96, 45.08], [5.13, 8.3, 44.61], [3.22, 8.3, 43.05], [4.18, 9.96, 41.49], [5.13, 8.3, 41.02], [4.18, 9.96, 39.28], [5.13, 8.3, 38.81], [3.22, 8.3, 37.25], [4.18, 9.96, 35.69], [5.13, 8.3, 35.22], [4.18, 9.96, 33.46], [5.14, 8.29, 33.02], [3.17, 8.34, 31.4], [4.19, 9.96, 29.87], [5.15, 8.28, 29.51], [4.17, 3.31, 50.88], [5.13, 1.65, 50.43], [3.22, 1.65, 48.85], [4.18, 3.31, 47.29], [5.13, 1.65, 46.83], [4.18, 3.31, 45.08], [5.13, 1.65, 44.61], [3.22, 1.65, 43.05], [4.18, 3.31, 41.49], [5.13, 1.65, 41.02], [4.18, 3.31, 39.28], [5.13, 1.65, 38.81], [3.22, 1.65, 37.25], [4.18, 3.31, 35.69], [5.13, 1.65, 35.22], [4.17, 3.31, 33.46], [5.14, 1.65, 33.02], [3.17, 1.61, 31.4], [4.16, 3.33, 29.88], [5.15, 1.67, 29.51], [1.3, 1.65, 50.88], [2.25, 9.96, 50.43], [0.34, 9.96, 48.85], [1.3, 1.65, 47.29], [2.26, 9.96, 46.83], [1.3, 1.65, 45.08], [2.26, 9.96, 44.61], [0.35, 9.96, 43.05], [1.3, 1.65, 41.49], [2.26, 9.96, 41.02], [1.3, 1.65, 39.28], [2.26, 9.96, 38.81], [0.35, 9.96, 37.25], [1.3, 1.65, 35.69], [2.26, 9.96, 35.22], [1.3, 1.65, 33.47], [2.26, 9.96, 33.01], [0.4, 9.96, 31.42], [1.31, 1.66, 29.94], [2.25, 9.96, 29.22], [4.17, 6.63, 50.88], [5.13, 4.97, 50.43], [3.22, 4.97, 48.85], [4.18, 6.64, 47.29], [5.13, 4.97, 46.83], [4.18, 6.64, 45.08], [5.13, 4.97, 44.61], [3.22, 4.97, 43.05], [4.18, 6.63, 41.49], [5.13, 4.97, 41.02], [4.18, 6.64, 39.28], [5.13, 4.97, 38.81], [3.22, 4.97, 37.25], [4.18, 6.63, 35.69], [5.13, 4.97, 35.22], [4.17, 6.64, 33.46], [5.13, 4.97, 33.01], [3.21, 4.98, 31.42], [4.16, 6.63, 29.88], [5.13, 4.98, 29.43], [1.3, 4.97, 50.88], [2.25, 3.31, 50.43], [0.34, 3.31, 48.85], [1.3, 4.97, 47.29], [2.26, 3.31, 46.83], [1.3, 4.97, 45.08], [2.26, 3.31, 44.61], [0.35, 3.31, 43.05], [1.3, 4.97, 41.49], [2.26, 3.31, 41.02], [1.3, 4.97, 39.28], [2.26, 3.31, 38.81], [0.35, 3.31, 37.25], [1.3, 4.97, 35.69], [2.26, 3.31, 35.22], [1.3, 4.97, 33.48], [2.25, 3.31, 33.02], [0.38, 3.32, 31.46], [1.3, 4.98, 29.85], [2.25, 3.3, 29.39], [1.3, 8.3, 50.88], [2.25, 6.63, 50.43], [0.34, 6.64, 48.85], [1.3, 8.3, 47.29], [2.26, 6.63, 46.83], [1.3, 8.3, 45.08], [2.26, 6.64, 44.61], [0.35, 6.63, 43.05], [1.3, 8.3, 41.49], [2.26, 6.63, 41.02], [1.3, 8.3, 39.28], [2.26, 6.64, 38.81], [0.35, 6.63, 37.25], [1.3, 8.3, 35.69], [2.26, 6.63, 35.22], [1.3, 8.3, 33.47], [2.26, 6.63, 33.02], [0.38, 6.64, 31.46], [1.31, 8.29, 29.94], [2.25, 6.65, 29.39]], "relaxed_positions_A": [[2.87, 4.98, 6.72], [0.0, 4.99, 7.07], [0.0, 3.52, 8.49], [5.74, 6.45, 8.48], [2.87, 8.11, 9.93], [2.87, 1.86, 9.92], [0.0, 2.11, 9.95], [5.74, 7.86, 9.96], [5.74, 6.44, 11.41], [5.75, 3.53, 11.41], [5.74, 9.97, 11.68], [2.87, 0.0, 11.97], [5.74, 4.98, 12.85], [2.87, 4.98, 13.02], [2.87, 8.51, 13.42], [2.87, 1.45, 13.42], [0.0, 3.12, 14.88], [0.0, 6.84, 14.88], [2.87, 7.07, 14.88], [2.87, 2.89, 14.88], [2.87, 1.45, 16.33], [2.87, 8.51, 16.33], [2.87, 4.98, 16.74], [0.0, 4.98, 16.97], [2.87, 0.0, 17.77], [0.0, 0.0, 18.0], [0.0, 3.53, 18.41], [0.0, 6.44, 18.41], [2.87, 8.11, 19.86], [2.87, 1.86, 19.86], [0.0, 2.09, 19.86], [0.0, 7.88, 19.86], [0.0, 6.44, 21.32], [0.0, 3.53, 21.32], [0.0, 9.97, 21.71], [2.88, 9.97, 21.94], [5.73, 4.98, 22.77], [2.85, 4.98, 22.94], [2.88, 8.5, 23.36], [2.87, 1.46, 23.36], [5.68, 3.3, 24.93], [5.68, 6.66, 24.94], [2.88, 6.99, 24.73], [2.88, 2.98, 24.73], [2.59, 1.64, 26.23], [2.6, 8.32, 26.23], [2.23, 9.96, 27.4], [5.38, 9.97, 26.6], [4.18, 9.96, 50.86], [5.13, 8.3, 50.41], [3.22, 8.3, 48.83], [4.18, 9.96, 47.27], [5.14, 8.3, 46.81], [4.18, 9.96, 45.06], [5.14, 8.3, 44.59], [3.23, 8.3, 43.03], [4.18, 9.96, 41.47], [5.14, 8.3, 41.0], [4.18, 9.96, 39.26], [5.14, 8.3, 38.79], [3.23, 8.3, 37.23], [4.18, 9.96, 35.67], [5.14, 8.3, 35.2], [4.19, 9.96, 33.44], [5.14, 8.29, 32.99], [3.18, 8.35, 31.39], [4.2, 9.96, 29.87], [5.15, 8.28, 29.5], [4.18, 3.31, 50.86], [5.13, 1.65, 50.41], [3.22, 1.66, 48.83], [4.18, 3.32, 47.27], [5.14, 1.65, 46.81], [4.18, 3.32, 45.06], [5.14, 1.65, 44.59], [3.23, 1.65, 43.03], [4.18, 3.31, 41.47], [5.14, 1.65, 41.0], [4.18, 3.32, 39.26], [5.14, 1.65, 38.79], [3.23, 1.65, 37.23], [4.18, 3.31, 35.67], [5.14, 1.65, 35.2], [4.18, 3.31, 33.44], [5.14, 1.66, 32.99], [3.18, 1.6, 31.39], [4.17, 3.33, 29.84], [5.15, 1.67, 29.5], [1.3, 1.65, 50.86], [2.26, 9.96, 50.41], [0.35, 9.96, 48.83], [1.31, 1.65, 47.27], [2.27, 9.96, 46.81], [1.31, 1.65, 45.06], [2.27, 9.96, 44.59], [0.35, 9.96, 43.03], [1.31, 1.65, 41.47], [2.27, 9.96, 41.0], [1.31, 1.65, 39.26], [2.27, 9.96, 38.79], [0.35, 9.96, 37.23], [1.31, 1.65, 35.67], [2.27, 9.96, 35.2], [1.31, 1.65, 33.46], [2.27, 9.96, 32.98], [0.41, 9.96, 31.39], [1.32, 1.66, 29.89], [2.28, 9.96, 29.2], [4.18, 6.64, 50.86], [5.13, 4.97, 50.41], [3.22, 4.98, 48.83], [4.18, 6.64, 47.27], [5.14, 4.98, 46.81], [4.18, 6.64, 45.06], [5.14, 4.98, 44.59], [3.23, 4.98, 43.03], [4.18, 6.64, 41.47], [5.14, 4.98, 41.0], [4.18, 6.64, 39.26], [5.14, 4.98, 38.79], [3.23, 4.98, 37.23], [4.18, 6.64, 35.67], [5.14, 4.98, 35.2], [4.18, 6.64, 33.44], [5.14, 4.98, 32.97], [3.22, 4.98, 31.41], [4.17, 6.63, 29.84], [5.14, 4.98, 29.41], [1.3, 4.98, 50.86], [2.26, 3.31, 50.41], [0.35, 3.32, 48.83], [1.31, 4.98, 47.27], [2.27, 3.31, 46.81], [1.31, 4.98, 45.06], [2.27, 3.32, 44.59], [0.35, 3.31, 43.03], [1.31, 4.98, 41.47], [2.27, 3.31, 41.0], [1.31, 4.98, 39.26], [2.27, 3.32, 38.79], [0.35, 3.31, 37.23], [1.31, 4.98, 35.67], [2.27, 3.31, 35.2], [1.31, 4.98, 33.46], [2.26, 3.32, 32.98], [0.38, 3.31, 31.45], [1.31, 4.98, 29.8], [2.26, 3.3, 29.39], [1.3, 8.3, 50.86], [2.26, 6.64, 50.41], [0.35, 6.64, 48.83], [1.31, 8.3, 47.27], [2.27, 6.64, 46.81], [1.31, 8.3, 45.06], [2.27, 6.64, 44.59], [0.35, 6.64, 43.03], [1.31, 8.3, 41.47], [2.27, 6.64, 41.0], [1.31, 8.3, 39.26], [2.27, 6.64, 38.79], [0.35, 6.64, 37.23], [1.31, 8.3, 35.67], [2.27, 6.64, 35.2], [1.31, 8.3, 33.46], [2.26, 6.63, 32.98], [0.38, 6.64, 31.44], [1.32, 8.3, 29.89], [2.26, 6.65, 29.39]], "largest_force_eV_per_A": 0.035}, "notes_on_the_results": {"warnings": ["The joined cell has rearranged, moving an atom of Rb in RbAgO by 1.4 Å, and another search could end elsewhere."]}, "run_times": ["structure search with the learned potential PET-MAD and D3 (168 atoms): 347 s on 16 vCPUs (AMD EPYC).", "r²SCAN+rVV10 potentials and edges of a bulk crystal in our DFT code, 2 runs (5 to 12 atoms): 4 to 6 s each on 16 vCPUs (AMD EPYC).", "HSE06 band edges of a bulk crystal in our DFT code, 2 runs (5 to 12 atoms): 6 to 18 s each on 16 vCPUs (AMD EPYC).", "r²SCAN+rVV10 relaxation of a slab in our DFT code, 3 runs (48 to 168 atoms): 45 to 797 s each on 16 vCPUs (AMD EPYC, Intel Xeon).", "r²SCAN+rVV10 single point of a slab in our DFT code, 3 runs (48 to 168 atoms): 19 to 157 s each on 16 vCPUs (AMD EPYC)."]}